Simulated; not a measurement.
{"formula": "Ba8Pt3Si43", "space_group": "R32", "property": "Bader charges", "method": {"name": "r²SCAN, with Bader's analysis of the density", "program": "our DFT code", "known_error": "In our tests on over 100 crystals, our DFT code's and VASP's mean charges of an element differed by 0.01 e in the median, and by about 0.3 e at most, in perchlorates, where our DFT code's match a calculation with all the electrons."}, "notes": ["Sites are numbered by element in the order of the structure's list, and are given only where an element's atoms differ by 0.05 e or more.", "A Bader charge is not an oxidation state: in a salt it's usually smaller, and in an alloy it also counts how the atoms share the space.", "Our own script averages the atoms' charges, and gives any maximum of the density on a bond between two like atoms of a non-metal or metalloid to those atoms.", "Electrons between the atoms, as in an electride, count as an atom's unless the density has a maximum there.", "The values leave out spin–orbit coupling."], "values": {"mean_charges_e": {"Ba": 1.31, "Pt": -1.83, "Si": -0.12}, "charges_of_unlike_sites_e": {"Ba1": 1.22, "Ba2": 1.34, "Ba3": 1.34, "Si1": -0.28, "Si2": -0.15, "Si3": -0.17, "Si4": 0.18, "Si5": -0.28, "Si6": -0.33, "Si7": 0.23, "Si8": -0.23, "Si9": -0.18}, "mean_basin_volumes_Å3": {"Ba": 25.6, "Pt": 27.3, "Si": 19.4}}, "structure": {"cell": {"a": 14.69, "c": 17.969}, "sites": [["Ba", "6c", 0, 0, 0.2475], ["Ba", "9d", 0.2376, 0, 0], ["Ba", "9e", 0.7375, 0, 0.5], ["Pt", "9d", 0.7504, 0, 0], ["Si", "6c", 0, 0, 0.0663], ["Si", "6c", 0, 0, 0.4353], ["Si", "9e", 0.249, 0, 0.5], ["Si", "18f", 0.0185, 0.8535, 0.1048], ["Si", "18f", 0.0258, 0.1658, 0.6088], ["Si", "18f", 0.0635, 0.2435, 0.1882], ["Si", "18f", 0.0625, 0.8132, 0.6867], ["Si", "18f", 0.0868, 0.5422, 0.4765], ["Si", "18f", 0.0876, 0.5434, 0.9797]], "relaxed_in": "r²SCAN", "starting_structure": "a guess, made by putting other elements into another crystal's structure, and relaxing or resizing it with learned potentials"}, "ground_state": {"method": "r²SCAN", "program": "our DFT code", "energy_above_hull_meV_per_atom": 0, "magnetic_order": "none"}, "run_times": {"this_property": ["Our DFT code, r²SCAN single point with Bader charges (54 atoms, 108 k-points): 1.8 min on 16 vCPUs (Intel Xeon)."]}}